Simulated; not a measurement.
{"series": "Adsorption of the compounds MCl4 on β-Si₃N₄(0001) with 6.0 F and 6.0 NH per nm², beyond DFT", "what_changes": "the central atom M", "about": "These values are gathered from the members' own records, and the series may have further members that aren't given here. A pair of members is compared in the methods that have both. The methods disagree on it if two put it in opposite orders, each by more than any stated margin, and it's otherwise too close to tell if one is within that margin. Signs are counted likewise. A percentage is null where the mean size is within the margin. Agreement between methods doesn't show that they're right.", "quantities": [{"quantity": "adsorption energy, in eV", "methods_and_checks": ["Plane-wave PAW DFT, with one adsorbate in a periodic slab's cell. A learned potential proposed the poses, r²SCAN+rVV10 relaxed the best, and the other functionals took its lowest structure, which they relaxed again on metals and left as it was elsewhere, so another form may be lower in them. Each value is for the lowest structure found in which the adsorbate stays whole, counted from the clean slab and the free adsorbate, and is negative for binding. A member that reacted in every start, or in effect in its lowest structure, is missing. Reactions weren't searched for and no barrier was calculated, so a member with no remark on a lower product may be only metastable too. Members can also differ in their cell, as each one's coverage shows, and unlike surfaces in their slab's thickness and in how fully they're ended. The methods beyond DFT are single points on r²SCAN+rVV10's structures. The RPA takes the whole slab and PBEsol's orbitals, and rSE adds renormalised single excitations. A CCSD(T)-corrected value is RPA+rSE's on the slab, or failing that r²SCAN+rVV10's, plus CCSD(T)'s difference from it on a capped cluster."], "members": [{"member": "SiCl4", "note": "0.7 per nm²; no bond to the surface; in r²SCAN+rVV10 its class is unchecked against measurements; in CCSD(T) its class is unchecked against measurements", "CCSD(T)-corrected": -0.33, "RPA+rSE": -0.35, "RPA": -0.28, "r²SCAN+rVV10": -0.39, "rev-vdW-DF2": -0.32, "RPBE-D3": -0.35, "HSE06-D3": -0.46, "ωB97M-V": -0.42}, {"member": "HfCl4", "note": "0.7 per nm²; Hf bonded to the surface's F at 2.39 Å; in r²SCAN+rVV10 its class is unchecked against measurements; in CCSD(T) its class is unchecked against measurements", "CCSD(T)-corrected": -0.6, "RPA+rSE": -0.65, "RPA": -0.48, "r²SCAN+rVV10": -0.66, "rev-vdW-DF2": -0.49, "RPBE-D3": -0.48, "HSE06-D3": -0.77, "ωB97M-V": -0.72}], "agreement": {"margin": 0.05, "all methods": {"on_each_member's_sign": {"agree": 2, "disagree": 0}, "on_each_pair's_order": {"agree": 1, "disagree": 0}}, "RPA+rSE against CCSD(T)-corrected": {"on_each_member's_sign": {"agree": 2, "disagree": 0}, "on_each_pair's_order": {"agree": 1, "disagree": 0}, "mean_difference": -0.035, "mean_absolute_difference_as_percent_of_the_mean_size": 7.5, "mean_absolute_difference_in_changes_between_members_as_percent_of_their_mean_size": 11.1}, "RPA against CCSD(T)-corrected": {"on_each_member's_sign": {"agree": 2, "disagree": 0}, "on_each_pair's_order": {"agree": 1, "disagree": 0}, "mean_difference": 0.085, "mean_absolute_difference_as_percent_of_the_mean_size": 18.3, "mean_absolute_difference_in_changes_between_members_as_percent_of_their_mean_size": 25.9}, "r²SCAN+rVV10 against CCSD(T)-corrected": {"on_each_member's_sign": {"agree": 2, "disagree": 0}, "on_each_pair's_order": {"agree": 1, "disagree": 0}, "mean_difference": -0.06, "mean_absolute_difference_as_percent_of_the_mean_size": 12.9, "mean_absolute_difference_in_changes_between_members_as_percent_of_their_mean_size": 0.0}, "rev-vdW-DF2 against CCSD(T)-corrected": {"on_each_member's_sign": {"agree": 2, "disagree": 0}, "on_each_pair's_order": {"agree": 1, "disagree": 0}, "mean_difference": 0.06, "mean_absolute_difference_as_percent_of_the_mean_size": 12.9, "mean_absolute_difference_in_changes_between_members_as_percent_of_their_mean_size": 37.0}, "RPBE-D3 against CCSD(T)-corrected": {"on_each_member's_sign": {"agree": 2, "disagree": 0}, "on_each_pair's_order": {"agree": 1, "disagree": 0}, "mean_difference": 0.05, "mean_absolute_difference_as_percent_of_the_mean_size": 15.1, "mean_absolute_difference_in_changes_between_members_as_percent_of_their_mean_size": 51.9}, "HSE06-D3 against CCSD(T)-corrected": {"on_each_member's_sign": {"agree": 2, "disagree": 0}, "on_each_pair's_order": {"agree": 1, "disagree": 0}, "mean_difference": -0.15, "mean_absolute_difference_as_percent_of_the_mean_size": 32.3, "mean_absolute_difference_in_changes_between_members_as_percent_of_their_mean_size": 14.8}, "ωB97M-V against CCSD(T)-corrected": {"on_each_member's_sign": {"agree": 2, "disagree": 0}, "on_each_pair's_order": {"agree": 1, "disagree": 0}, "mean_difference": -0.105, "mean_absolute_difference_as_percent_of_the_mean_size": 22.6, "mean_absolute_difference_in_changes_between_members_as_percent_of_their_mean_size": 11.1}}}]}